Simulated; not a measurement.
{"material": "Fm-3m TaN(100) on C2/m Sc₂Si₂O₇(010)", "family": "metals on semiconductors and insulators", "design": {"substrate": "Sc2Si2O7", "film": "TaN Fm-3m", "fit": 1}, "method": "One abrupt interface between two stoichiometric slabs in vacuum, at 0 K, with the film strained to the substrate. Indices are on the axes of each space group's standard setting. Each crystal was relaxed beforehand in r²SCAN+rVV10 in VASP. The learned potential PET-MAD ranked its faces and endings, and with D3 chose the arrangement, and but for magnetic metals and some other magnets set the film's thinning and inner displacements and each slab's far face, which DFT holds as they are. r²SCAN+rVV10 in our DFT code (PAW, 480 eV, dipole correction) relaxed up to 6 Å on each side of the interface, and the same atoms of each slab alone, for up to three pairs of endings. The values are those of the pair with the highest work of separation less the cost of its two cuts, which is the potential's less what the bare slabs gain in DFT. Band edges are those of the unstrained bulk crystals in HSE06, plus any spin–orbit shift from r²SCAN in VASP, lined up by the atoms' potentials in each slab's middle, and followed to the interface along any field there.", "check_against_measurements": {"summary": "The barriers were compared with published measurements on 249 pairs, whatever face was measured and with a pair's two barriers related by its measured gap, and were 0.45 eV off for electrons and 0.53 for holes (root mean square), with the largest misses on wide gaps. Their differences between two substrates under one metal beat predicting none, though for electrons only narrowly without the gaps of over 5 eV, but those between two metals on one substrate didn't: they were 0.44 eV off against 0.38, though 70% of those measured at 0.2 eV or more had the right sign. The works were compared with those of 62 pairs, mostly from liquid drops on ceramics or glass and then raised by 28% (the median by which the solid metals' calculated surface energies exceed their liquids' measured surface tensions), and were 0.76 J/m² too high on average, most of all on nitrides, SiC and diamond, and their differences were worse than predicting none (1.04 against 0.54 J/m²). The dipole is unchecked. Where two metals' barriers were calculated to differ by 0.65 eV or more, the measured difference was typically a third of that, so a ranking of metals is the calculation's, and may not hold in real contacts. The 25 electron barriers that were calculated at 0.6 eV or less, with 1.5 eV or more for holes, were 0.5 eV too low on average. About a fifth of the library was added after this comparison: most of its magnets, ordered alloys and semimetals, every crystal of over 24 atoms, and those with Pr, Nd or a noble gas. Eleven electron barriers with those metals, seven of them Cr's, were then 0.77 eV off, or 0.43 without Cr on BN, which was 2.2 eV too low. Three more were stopped unfinished.", "properties": {"electron barrier": {"bar": "missed, with an error in a change of substrate of 0.63 eV, against a bar of 0.40 and 1.31 for predicting no change", "least_change_taken_as_resolved": "0.65 eV"}, "hole barrier": {"bar": "missed, with an error in a change of substrate of 0.80 eV, against a bar of 0.40 and 1.71 for predicting no change", "least_change_taken_as_resolved": "0.8 eV"}}, "failed": {"a barrier's change between two metals on one substrate": "an error of 0.44 eV, against a bar of 0.40 and 0.38 for predicting no change", "work of separation": "an error in a change of 1.04 J/m², against a bar of 0.45 and 0.54 for predicting no change"}}, "known_limit": "Against measurements of liquid metals on crystals with a gap, this method's works of separation did worse than predicting no change. They are those of ideal, clean faces, and can be many times the measured ones, above all on diamond, SiC and nitrides.", "warnings": ["Nothing tests how far the two crystals would react in time, or whether this interface could be grown. Other faces, endings or oxygen contents can give very different values."], "substrate": {"formula": "Sc2Si2O7", "space_group": "C2/m", "lattice_lengths_A": [6.513, 8.496, 4.681], "face": "(010)", "cells_in_the_ending": 1, "outer_planes_before_relaxing": "ScO₂, Si₂O₃ at 1.6 Å, ScO₂ at 3.1 Å", "on_the_relaxed_bare_face": "each element's outermost atom lies at a depth of 0.0 Å for O, 0.1 Å for Sc and 1.3 Å for Si", "hse06_gap_eV": 6.39, "r2scan_rvv10_gap_without_spin_orbit_coupling_eV": 4.94, "spin_orbit_coupling_included": false, "bare_ionisation_energy_eV": 7.29, "bare_electron_affinity_eV": 0.9}, "film": {"formula": "TaN", "space_group": "Fm-3m", "lattice_lengths_A": [4.389, 4.389, 4.389], "face": "(100)", "cells_in_the_ending": 1, "outer_planes_before_relaxing": "TaN, TaN at 2.2 Å", "on_the_relaxed_bare_face": "each element's outermost atom lies at a depth of 0.0 Å for N and 0.4 Å for Ta", "note": "The lattice lengths are the unstrained crystal's, and the bare levels the strained film's.", "bare_work_function_eV": 3.06}, "fit": "6 cells of TaN(100) on 2 of Sc₂Si₂O₇(010), with [03-1] along [101], in 59.5 Å² and 182 atoms; the film is strained by +2.8% and +0.1% in the plane and −0.3% along its normal", "values": {"electron_barrier_eV": 1.69, "hole_barrier_eV": 4.7, "work_of_separation_J_per_m2": 2.07, "shortest_distance_across_A": 2.11, "interface_dipole_eV": 0.48}, "standard_errors": {}, "definitions": {"electron_barrier_eV": "The substrate's conduction edge less the Fermi level.", "hole_barrier_eV": "The Fermi level less the substrate's valence edge.", "work_of_separation_J_per_m2": "The energy to part the interface into two relaxed slabs, with the film still strained.", "shortest_distance_across_A": "The shortest distance between an atom of the substrate and one of the film.", "interface_dipole_eV": "How far joining raises the film's levels against the substrate's, from where a common vacuum level puts them."}, "search": ["the learned potential PET-MAD, with D3's dispersion, relaxed 32 placings, and has a work of separation of 1.93 J/m² for this one", "Sc₂Si₂O₇ ends, before relaxing and in one cell of its face, in ScO₂, Si₂O₃ at 1.6 Å, ScO₂ at 3.1 Å", "TaN ends, before relaxing and in one cell of its face, in TaN, TaN at 2.2 Å"], "other_endings": [], "bonding": "shortest distance across 2.11 Å (N–Sc, the film's atom first); contacts within 1.17 times their covalent radii and 0.7 Å of both atoms' shortest: N–Sc 3.4 per nm² at 2.11–2.12 Å, Ta–O 6.7 per nm² at 2.16–2.18 Å", "structure": {"cell_A": [[3.248, 6.353, 0.0], [-6.114, 6.353, 0.0], [0.0, 0.0, 48.0]], "symbols": "Sc O O Si Si O O O O O Sc Sc O O Si Si O O O O O Sc Sc O O Si Si O O O O O Sc Sc O O Si Si O O O O O Sc Sc O O Si Si O O O O O Sc Sc O O Si Si O O O O O Sc Sc O O Si Si O O O O O Sc Sc O O Si Si O O O O O Sc Sc O O Si Si O O O O O Sc Sc O O Si Si O O O O O Sc Ta N Ta N Ta N Ta N Ta N Ta N Ta N Ta N Ta N Ta N Ta N Ta N Ta N Ta N Ta N Ta N Ta N Ta N Ta N Ta N Ta N Ta N Ta N Ta N Ta N Ta N Ta N Ta N Ta N Ta N Ta N Ta N Ta N Ta N Ta N Ta N", "substrate_atoms": 110, "positions_from_the_learned_potential_A": [[-0.72, 3.18, 7.52], [0.71, 1.76, 7.44], [-3.58, 10.95, 7.44], [1.69, 4.95, 8.76], [-4.56, 7.75, 8.76], [-3.77, 6.35, 8.63], [0.4, 3.93, 8.97], [-3.27, 8.78, 8.97], [-3.52, 11.27, 10.14], [0.65, 1.44, 10.14], [-0.72, 3.18, 10.54], [-0.0, 0.0, 11.47], [-0.07, 4.68, 11.79], [-2.8, 8.03, 11.79], [-3.74, 8.11, 13.12], [0.87, 4.6, 13.12], [1.62, 3.18, 13.12], [-4.96, 7.03, 13.12], [2.09, 5.68, 13.12], [-2.81, 8.03, 14.46], [-0.05, 4.68, 14.46], [3.25, 6.35, 14.74], [-0.72, 3.18, 15.75], [0.66, 1.5, 16.03], [-3.53, 11.2, 16.03], [1.66, 4.93, 17.37], [-4.52, 7.78, 17.37], [-3.77, 6.35, 17.37], [0.44, 3.85, 17.37], [-3.3, 8.86, 17.37], [-3.53, 11.2, 18.71], [0.66, 1.5, 18.71], [-0.72, 3.18, 18.99], [3.25, 6.35, 19.99], [-0.05, 4.68, 20.27], [-2.81, 8.03, 20.27], [-3.74, 8.11, 21.61], [0.87, 4.6, 21.61], [1.62, 3.18, 21.61], [-4.96, 7.03, 21.61], [2.09, 5.68, 21.61], [-2.82, 8.0, 22.96], [-0.04, 4.7, 22.96], [3.25, 6.35, 23.22], [-0.64, 3.19, 24.18], [0.62, 1.53, 24.57], [-3.49, 11.17, 24.57], [1.8, 4.92, 25.98], [-4.66, 7.78, 25.98], [-4.01, 6.31, 26.0], [0.47, 3.96, 25.92], [-3.34, 8.74, 25.91], [-3.32, 11.07, 27.28], [0.45, 1.63, 27.28], [-0.89, 3.27, 27.27], [-2.15, 9.53, 7.52], [-0.72, 8.11, 7.44], [-2.15, 4.6, 7.44], [-2.99, 4.95, 8.76], [0.12, 7.75, 8.76], [0.91, 6.35, 8.63], [-1.03, 10.28, 8.97], [-1.84, 2.42, 8.97], [-2.09, 4.91, 10.14], [-0.78, 7.79, 10.14], [-2.15, 9.53, 10.54], [-1.43, 6.35, 11.47], [-1.5, 11.03, 11.79], [-1.37, 1.67, 11.79], [0.94, 8.11, 13.12], [-3.81, 4.6, 13.12], [0.19, 9.53, 13.12], [-0.28, 7.03, 13.12], [-2.59, 5.68, 13.12], [-1.38, 1.67, 14.46], [-1.49, 11.03, 14.46], [-1.43, 6.35, 14.74], [-2.15, 9.53, 15.75], [-0.77, 7.85, 16.03], [-2.1, 4.85, 16.03], [-3.02, 4.93, 17.37], [0.16, 7.78, 17.37], [0.91, 6.35, 17.37], [-0.99, 10.2, 17.37], [-1.87, 2.5, 17.37], [-2.1, 4.85, 18.71], [-0.77, 7.85, 18.71], [-2.15, 9.53, 18.99], [-1.43, 6.35, 19.99], [-1.49, 11.03, 20.27], [-1.38, 1.67, 20.27], [0.94, 8.11, 21.61], [-3.81, 4.6, 21.61], [0.19, 9.53, 21.61], [-0.28, 7.03, 21.61], [-2.59, 5.68, 21.61], [-1.36, 1.69, 22.95], [-1.5, 11.02, 22.95], [-1.43, 6.35, 23.22], [-2.22, 9.51, 24.17], [-0.79, 7.71, 24.65], [-2.07, 4.99, 24.65], [-3.15, 4.97, 25.85], [0.29, 7.72, 25.85], [1.15, 6.39, 26.0], [-1.02, 10.17, 25.65], [-1.85, 2.53, 25.64], [-2.5, 4.65, 27.32], [-0.36, 8.05, 27.32], [-1.98, 9.43, 27.27], [-1.68, 2.86, 40.23], [-0.14, 1.28, 40.56], [-0.06, 1.44, 38.3], [-1.59, 3.04, 38.09], [-1.66, 2.88, 35.92], [-0.14, 1.28, 36.06], [-0.02, 1.66, 33.88], [-1.56, 3.25, 33.71], [-1.71, 3.12, 31.48], [-0.16, 1.57, 31.67], [0.18, 1.45, 29.43], [-1.39, 3.11, 29.35], [-1.61, 6.04, 40.23], [-0.08, 4.46, 40.56], [-0.0, 4.62, 38.3], [-1.53, 6.22, 38.09], [-1.6, 6.06, 35.92], [-0.08, 4.46, 36.06], [0.18, 4.65, 33.9], [-1.32, 6.24, 33.72], [-1.46, 6.19, 31.53], [0.02, 4.56, 31.73], [0.26, 4.89, 29.63], [-1.42, 6.33, 29.29], [-1.55, 9.21, 40.23], [-0.01, 7.63, 40.56], [0.06, 7.8, 38.3], [-1.46, 9.39, 38.09], [-1.53, 9.24, 35.92], [-0.01, 7.63, 36.06], [0.14, 7.94, 33.9], [-1.37, 9.54, 33.71], [-1.3, 9.45, 31.47], [0.11, 7.78, 31.71], [0.01, 7.84, 29.44], [-1.5, 9.56, 29.34], [-4.73, 6.04, 40.23], [-3.2, 4.46, 40.56], [-3.12, 4.62, 38.3], [-4.65, 6.22, 38.09], [-4.72, 6.06, 35.92], [-3.2, 4.46, 36.06], [-3.08, 4.82, 33.9], [-4.62, 6.42, 33.7], [-4.65, 6.35, 31.48], [-3.16, 4.79, 31.7], [-2.88, 4.83, 29.44], [-4.5, 6.18, 29.2], [1.44, 2.86, 40.23], [-3.13, 7.63, 40.56], [-3.06, 7.8, 38.3], [1.53, 3.04, 38.09], [1.46, 2.88, 35.92], [-3.13, 7.63, 36.06], [-2.88, 7.83, 33.91], [-4.36, 9.43, 33.74], [-4.58, 9.34, 31.56], [-2.89, 7.9, 31.75], [-3.09, 7.75, 29.63], [-4.46, 9.52, 29.43], [1.51, 6.04, 40.23], [-3.07, 10.81, 40.56], [-2.99, 10.97, 38.3], [1.59, 6.22, 38.09], [1.52, 6.06, 35.92], [-3.07, 10.81, 36.06], [-2.91, 11.1, 33.89], [1.69, 6.36, 33.71], [1.66, 6.25, 31.5], [-2.91, 10.98, 31.66], [-3.02, 11.26, 29.44], [1.64, 6.51, 29.23]], "relaxed_positions_A": [[-0.72, 3.18, 7.52], [0.71, 1.76, 7.44], [-3.58, 10.95, 7.44], [1.69, 4.95, 8.76], [-4.56, 7.75, 8.76], [-3.77, 6.35, 8.63], [0.4, 3.93, 8.97], [-3.27, 8.78, 8.97], [-3.52, 11.27, 10.14], [0.65, 1.44, 10.14], [-0.72, 3.18, 10.54], [-0.0, 0.0, 11.47], [-0.07, 4.68, 11.79], [-2.8, 8.03, 11.79], [-3.74, 8.11, 13.12], [0.87, 4.6, 13.12], [1.62, 3.18, 13.12], [-4.96, 7.03, 13.12], [2.09, 5.68, 13.12], [-2.81, 8.03, 14.46], [-0.05, 4.68, 14.46], [3.25, 6.35, 14.74], [-0.72, 3.18, 15.75], [0.66, 1.5, 16.03], [-3.53, 11.2, 16.03], [1.66, 4.93, 17.37], [-4.52, 7.78, 17.37], [-3.77, 6.35, 17.37], [0.44, 3.85, 17.37], [-3.3, 8.86, 17.37], [-3.53, 11.2, 18.71], [0.66, 1.5, 18.71], [-0.72, 3.18, 18.99], [3.25, 6.35, 19.99], [-0.05, 4.68, 20.27], [-2.81, 8.03, 20.27], [-3.74, 8.11, 21.61], [0.87, 4.6, 21.61], [1.62, 3.18, 21.61], [-4.96, 7.03, 21.61], [2.09, 5.68, 21.61], [-2.81, 8.0, 22.95], [-0.05, 4.71, 22.95], [3.25, 6.35, 23.26], [-0.64, 3.2, 24.19], [0.62, 1.55, 24.56], [-3.48, 11.15, 24.56], [1.81, 4.92, 25.98], [-4.67, 7.78, 25.97], [-4.09, 6.28, 25.94], [0.46, 3.99, 25.89], [-3.34, 8.72, 25.89], [-3.32, 11.04, 27.27], [0.45, 1.66, 27.26], [-0.92, 3.31, 27.29], [-2.15, 9.53, 7.52], [-0.72, 8.11, 7.44], [-2.15, 4.6, 7.44], [-2.99, 4.95, 8.76], [0.12, 7.75, 8.76], [0.91, 6.35, 8.63], [-1.03, 10.28, 8.97], [-1.84, 2.42, 8.97], [-2.09, 4.91, 10.14], [-0.78, 7.79, 10.14], [-2.15, 9.53, 10.54], [-1.43, 6.35, 11.47], [-1.5, 11.03, 11.79], [-1.37, 1.67, 11.79], [0.94, 8.11, 13.12], [-3.81, 4.6, 13.12], [0.19, 9.53, 13.12], [-0.28, 7.03, 13.12], [-2.59, 5.68, 13.12], [-1.38, 1.67, 14.46], [-1.49, 11.03, 14.46], [-1.43, 6.35, 14.74], [-2.15, 9.53, 15.75], [-0.77, 7.85, 16.03], [-2.1, 4.85, 16.03], [-3.02, 4.93, 17.37], [0.16, 7.78, 17.37], [0.91, 6.35, 17.37], [-0.99, 10.2, 17.37], [-1.87, 2.5, 17.37], [-2.1, 4.85, 18.71], [-0.77, 7.85, 18.71], [-2.15, 9.53, 18.99], [-1.43, 6.35, 19.99], [-1.49, 11.03, 20.27], [-1.38, 1.67, 20.27], [0.94, 8.11, 21.61], [-3.81, 4.6, 21.61], [0.19, 9.53, 21.61], [-0.28, 7.03, 21.61], [-2.59, 5.68, 21.61], [-1.36, 1.68, 22.94], [-1.51, 11.02, 22.94], [-1.43, 6.35, 23.25], [-2.22, 9.5, 24.2], [-0.77, 7.7, 24.64], [-2.1, 5.0, 24.62], [-3.18, 4.97, 25.84], [0.31, 7.73, 25.84], [1.22, 6.42, 25.95], [-1.02, 10.14, 25.66], [-1.85, 2.56, 25.64], [-2.5, 4.71, 27.3], [-0.33, 8.03, 27.31], [-1.97, 9.38, 27.31], [-1.68, 2.9, 40.17], [-0.15, 1.32, 40.51], [-0.07, 1.48, 38.25], [-1.6, 3.08, 38.04], [-1.67, 2.92, 35.86], [-0.15, 1.32, 36.01], [0.07, 1.65, 33.82], [-1.46, 3.23, 33.67], [-1.71, 3.14, 31.45], [-0.15, 1.62, 31.61], [0.19, 1.46, 29.41], [-1.4, 3.14, 29.33], [-1.62, 6.07, 40.17], [-0.08, 4.5, 40.51], [-0.01, 4.66, 38.25], [-1.53, 6.25, 38.04], [-1.6, 6.1, 35.86], [-0.09, 4.49, 36.01], [0.1, 4.87, 33.88], [-1.42, 6.45, 33.69], [-1.51, 6.23, 31.51], [0.03, 4.66, 31.68], [0.24, 4.94, 29.6], [-1.42, 6.39, 29.28], [-1.56, 9.25, 40.17], [-0.02, 7.67, 40.51], [0.06, 7.83, 38.25], [-1.47, 9.43, 38.04], [-1.54, 9.27, 35.86], [-0.02, 7.67, 36.01], [0.16, 8.05, 33.84], [-1.37, 9.63, 33.68], [-1.23, 9.54, 31.46], [0.1, 7.8, 31.64], [0.07, 7.87, 29.42], [-1.47, 9.56, 29.36], [-4.74, 6.07, 40.17], [-3.21, 4.5, 40.51], [-3.13, 4.66, 38.25], [-4.65, 6.25, 38.04], [-4.73, 6.1, 35.86], [-3.21, 4.49, 36.01], [-2.96, 4.83, 33.88], [-4.51, 6.41, 33.68], [-4.6, 6.47, 31.49], [-3.14, 4.85, 31.68], [-2.89, 4.85, 29.42], [-4.55, 6.15, 29.23], [1.44, 2.9, 40.17], [-3.14, 7.67, 40.51], [-3.07, 7.83, 38.25], [1.52, 3.08, 38.04], [1.45, 2.92, 35.86], [-3.14, 7.67, 36.01], [-2.93, 8.04, 33.88], [-4.47, 9.62, 33.73], [-4.58, 9.36, 31.61], [-2.84, 8.03, 31.68], [-3.14, 7.76, 29.58], [-4.48, 9.54, 29.45], [1.5, 6.07, 40.17], [-3.08, 10.85, 40.51], [-3.0, 11.01, 38.25], [1.59, 6.25, 38.04], [1.52, 6.1, 35.86], [-3.08, 10.85, 36.01], [-2.88, 11.24, 33.86], [1.69, 6.44, 33.65], [1.69, 6.31, 31.43], [-2.86, 11.1, 31.59], [-3.08, 11.27, 29.42], [1.66, 6.52, 29.15]], "largest_force_eV_per_A": 0.074}, "run_times": ["structure search with the learned potential PET-MAD and D3 (182 atoms): 417 s on 16 vCPUs (AMD EPYC).", "r²SCAN+rVV10 potentials and edges of a bulk crystal in our DFT code (11 atoms): 5 s on 16 vCPUs (AMD EPYC).", "HSE06 band edges of a bulk crystal in our DFT code (11 atoms): 7 s on 16 vCPUs (AMD EPYC).", "r²SCAN+rVV10 relaxation of a slab in our DFT code, 3 runs (72 to 182 atoms): 82 to 2,144 s each on 16 vCPUs (Intel Xeon).", "r²SCAN+rVV10 single point of a slab in our DFT code (182 atoms): 452 s on 60 vCPUs (Intel Xeon).", "r²SCAN+rVV10 single point of a slab in our DFT code, 2 runs (72 to 110 atoms): 94 to 194 s each on 16 vCPUs (Intel Xeon)."]}